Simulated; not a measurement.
{"formula": "CaNb2N4", "space_group": "Cmcm", "property": "elastic stiffness", "method": {"name": "r²SCAN, from the stresses under small strains with the atoms relaxed, at 0 K", "program": "dft", "known_error": "In our tests of r²SCAN on semiconductors and insulators without moments, the bulk modulus was typically 6% from the measured one (167 crystals), and the shear modulus 4%, mostly too high (57)."}, "caution": "Some of these results are doubtful; see the notes after them.", "values": {"bulk_modulus_GPa": null, "shear_modulus_GPa": null, "young_modulus_GPa": null, "poisson_ratio": null, "elastically_stable": null, "elastic_constants_GPa": null, "density_g_per_cm3": 5.6}, "structure": {"cell": {"a": 3.093, "b": 10.309, "c": 10.482}, "sites": [["Ca", "4c", 0, 0.1109, 0.25], ["Nb", "8f", 0, 0.3662, 0.0769], ["N", "4a", 0, 0, 0], ["N", "4c", 0, 0.4392, 0.25], ["N", "8f", 0, 0.257, 0.61]], "relaxed_in": "r²SCAN", "starting_structure": "a guess, made by putting other elements into another crystal's structure, and relaxing or resizing it with learned potentials"}, "ground_state": {"method": "r²SCAN", "program": "dft", "energy_above_hull_meV_per_atom": 0, "magnetic_order": "none"}, "notes_on_the_results": {"notes": ["A strain of about 1% moves atoms by up to 0.18 Å, too far for the stresses to be taken as linear in it, so there are no reliable elastic constants. The crystal is very soft along that motion, or unstable. Atoms of the site Nb move furthest, one of them roughly along a, under the strain ε₃ = +1%, ε₆ = −1.5% (x along a and y in the plane of a and b).", "A linear fit to the stresses all the same gives, in GPa, C₁₁ = 507, C₁₂ = 68.9, C₁₃ = 87.4, C₂₂ = 329, C₂₃ = 139, C₃₃ = 313, C₄₄ = 123, C₅₅ = 15.1, C₆₆ = −107 (atoms relaxed under strains of about 1%, x along a and y in the plane of a and b). By those the crystal would be mechanically unstable, but such a fit can't show that it is. These numbers may be far off, and don't count as results.", "The remaining notes are on the crystal's structure and ground state.", "At its size, the gap in r²SCAN is typically 20 to 40% too narrow, by our tests, and can be under half the real one."]}, "run_times": {"this_property": ["r²SCAN relaxation in a fixed cell for the elastic constants, 6 runs (14 atoms, 324 k-points): from 18 s (5 steps) to 43 s (8 steps) on 16 vCPUs, summing to 3.0 min."]}}